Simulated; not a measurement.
{"series": "Selective deposition: MoO₂Br₂ [dibromodioxomolybdenum] on a layer of each inhibitor on amorphous SiO₂ with 4.1 OH per nm²", "what_changes": "the inhibitor", "about": "These values are gathered from the members' own records, and the series may have further members that aren't given here. A pair of members is compared in the methods that have both. The methods disagree on it if two put it in opposite orders, each by more than any stated margin, and it's otherwise too close to tell if one is within that margin. Signs are counted likewise. A percentage is null where the mean size is within the margin. Agreement between methods doesn't show that they're right.", "quantities": [{"quantity": "the whole precursor's adsorption energy on the full layer, in eV", "methods_and_checks": ["Plane-wave PAW DFT on slabs in the DFT code. Learned potentials proposed the structures, r²SCAN+rVV10 converged them, and any other method is a single point on those. Energies have no zero-point terms. Each member has the fastest of its searched reactions, by transition-state theory at 250 °C and 10 Pa, so the sort can change along the series. A product can fall back until its by-product leaves, or until a further step uses it up, which is assumed to take a second. An H atom that splits off an arriving molecule on a metal is assumed not to return. The layer is one packing in a small periodic cell, on an ideal slab, and a missing molecule repeats in every cell. A real layer has a range of gaps, and boundaries and dirt, and can spread aside to make room. A co-reactant can also change it, as by hydrolysing a silane's remaining ligands. So these numbers don't say whether a real film grows. No barrier in a layer has been checked against a measurement. Forty cases on layers were searched again, from another seed and with twice the effort. In r²SCAN+rVV10, 76 bound states moved by 0.06 eV on average (5% of the binding), and three were lower by 0.2 to 0.9 eV. 126 reactions' tops moved by 0.15 eV (13% of their mean distance from the gas's level): 12 were lower by 0.2 to 1.3 eV, and 14 higher by 0.2 to 1.0. So the fastest rate at 250 °C moved over a hundredfold on 17 of 75 faces. Both searches share their potentials and their rules for sites, and can miss the same path. These are calculated steps on ideal slabs, and no forecast of whether or where a film grows, even where the methods agree. A rule that we built on such steps called 22 of 50 published cases of selective deposition rightly (44%), where always saying “no selectivity” gets 25."], "members": [{"member": "AcOH [acetic acid]", "r²SCAN+rVV10": -0.89, "rev-vdW-DF2": -0.66, "optB88-vdW": -0.91, "HSE06-D3(BJ)": -0.93, "ωB97M-V": -0.96}, {"member": "SiMe₂(NMe₂)₂ [bis(dimethylamino)dimethylsilane]", "r²SCAN+rVV10": -0.86, "rev-vdW-DF2": -0.7, "optB88-vdW": -0.83, "HSE06-D3(BJ)": -0.81}, {"member": "SiMe₃(NMe₂) [(dimethylamino)trimethylsilane]", "r²SCAN+rVV10": -0.46, "rev-vdW-DF2": -0.37, "optB88-vdW": -0.59, "HSE06-D3(BJ)": -0.64, "ωB97M-V": -0.51}], "agreement": {"margin": 0.1, "all methods": {"on_each_member's_sign": {"agree": 3, "disagree": 0}, "on_each_pair's_order": {"agree": 2, "disagree": 0, "too_close_to_tell": 1}}, "rev-vdW-DF2 against r²SCAN+rVV10": {"on_each_member's_sign": {"agree": 3, "disagree": 0}, "on_each_pair's_order": {"agree": 2, "disagree": 0, "too_close_to_tell": 1}, "mean_difference": 0.16, "mean_absolute_difference_as_percent_of_the_mean_size": 21.7, "mean_absolute_difference_in_changes_between_members_as_percent_of_their_mean_size": 32.6}, "optB88-vdW against r²SCAN+rVV10": {"on_each_member's_sign": {"agree": 3, "disagree": 0}, "on_each_pair's_order": {"agree": 2, "disagree": 0, "too_close_to_tell": 1}, "mean_difference": -0.04, "mean_absolute_difference_as_percent_of_the_mean_size": 8.1, "mean_absolute_difference_in_changes_between_members_as_percent_of_their_mean_size": 37.2}, "HSE06-D3(BJ) against r²SCAN+rVV10": {"on_each_member's_sign": {"agree": 3, "disagree": 0}, "on_each_pair's_order": {"agree": 2, "disagree": 0, "too_close_to_tell": 1}, "mean_difference": -0.0567, "mean_absolute_difference_as_percent_of_the_mean_size": 12.2, "mean_absolute_difference_in_changes_between_members_as_percent_of_their_mean_size": 53.5}, "ωB97M-V against r²SCAN+rVV10": {"on_each_member's_sign": {"agree": 2, "disagree": 0}, "on_each_pair's_order": {"agree": 1, "disagree": 0}, "mean_difference": -0.06, "mean_absolute_difference_as_percent_of_the_mean_size": 8.9, "mean_absolute_difference_in_changes_between_members_as_percent_of_their_mean_size": 4.7}}}, {"quantity": "the energy of the fastest reaction's top on the full layer, from the reactants, in eV", "methods_and_checks": ["Plane-wave PAW DFT on slabs in the DFT code. Learned potentials proposed the structures, r²SCAN+rVV10 converged them, and any other method is a single point on those. Energies have no zero-point terms. Each member has the fastest of its searched reactions, by transition-state theory at 250 °C and 10 Pa, so the sort can change along the series. A product can fall back until its by-product leaves, or until a further step uses it up, which is assumed to take a second. An H atom that splits off an arriving molecule on a metal is assumed not to return. The layer is one packing in a small periodic cell, on an ideal slab, and a missing molecule repeats in every cell. A real layer has a range of gaps, and boundaries and dirt, and can spread aside to make room. A co-reactant can also change it, as by hydrolysing a silane's remaining ligands. So these numbers don't say whether a real film grows. No barrier in a layer has been checked against a measurement. Forty cases on layers were searched again, from another seed and with twice the effort. In r²SCAN+rVV10, 76 bound states moved by 0.06 eV on average (5% of the binding), and three were lower by 0.2 to 0.9 eV. 126 reactions' tops moved by 0.15 eV (13% of their mean distance from the gas's level): 12 were lower by 0.2 to 1.3 eV, and 14 higher by 0.2 to 1.0. So the fastest rate at 250 °C moved over a hundredfold on 17 of 75 faces. Both searches share their potentials and their rules for sites, and can miss the same path. These are calculated steps on ideal slabs, and no forecast of whether or where a film grows, even where the methods agree. A rule that we built on such steps called 22 of 50 published cases of selective deposition rightly (44%), where always saying “no selectivity” gets 25."], "members": [{"member": "AcOH [acetic acid]", "note": "O–H* + MoO₂Br₂ → O–MoO₂Br* + HBr.", "r²SCAN+rVV10": 0.63, "rev-vdW-DF2": 0.83, "optB88-vdW": 0.62, "HSE06-D3(BJ)": 0.71, "ωB97M-V": 0.64}, {"member": "SiMe₂(NMe₂)₂ [bis(dimethylamino)dimethylsilane]", "note": "O–H* + MoO₂Br₂ → O–MoO₂Br* + HBr.", "r²SCAN+rVV10": -0.06, "rev-vdW-DF2": 0.22, "optB88-vdW": -0.03, "HSE06-D3(BJ)": 0.01}, {"member": "SiMe₃(NMe₂) [(dimethylamino)trimethylsilane]", "note": "O–H* + MoO₂Br₂ → O–MoO₂Br* + HBr.", "r²SCAN+rVV10": 0.85, "rev-vdW-DF2": 1.14, "optB88-vdW": 0.84, "HSE06-D3(BJ)": 0.77, "ωB97M-V": 0.79}], "agreement": {"margin": 0.1, "all methods": {"on_each_member's_sign": {"agree": 2, "disagree": 0, "too_close_to_tell": 1}, "on_each_pair's_order": {"agree": 2, "disagree": 0, "too_close_to_tell": 1}}, "rev-vdW-DF2 against r²SCAN+rVV10": {"on_each_member's_sign": {"agree": 2, "disagree": 0, "too_close_to_tell": 1}, "on_each_pair's_order": {"agree": 3, "disagree": 0}, "mean_difference": 0.257, "mean_absolute_difference_as_percent_of_the_mean_size": 50.0, "mean_absolute_difference_in_changes_between_members_as_percent_of_their_mean_size": 9.9}, "optB88-vdW against r²SCAN+rVV10": {"on_each_member's_sign": {"agree": 2, "disagree": 0, "too_close_to_tell": 1}, "on_each_pair's_order": {"agree": 3, "disagree": 0}, "mean_difference": 0.00333, "mean_absolute_difference_as_percent_of_the_mean_size": 3.2, "mean_absolute_difference_in_changes_between_members_as_percent_of_their_mean_size": 4.4}, "HSE06-D3(BJ) against r²SCAN+rVV10": {"on_each_member's_sign": {"agree": 2, "disagree": 0, "too_close_to_tell": 1}, "on_each_pair's_order": {"agree": 2, "disagree": 0, "too_close_to_tell": 1}, "mean_difference": 0.0233, "mean_absolute_difference_as_percent_of_the_mean_size": 14.9, "mean_absolute_difference_in_changes_between_members_as_percent_of_their_mean_size": 17.6}, "ωB97M-V against r²SCAN+rVV10": {"on_each_member's_sign": {"agree": 2, "disagree": 0}, "on_each_pair's_order": {"agree": 1, "disagree": 0}, "mean_difference": -0.025, "mean_absolute_difference_as_percent_of_the_mean_size": 4.7, "mean_absolute_difference_in_changes_between_members_as_percent_of_their_mean_size": 31.8}}}, {"quantity": "the whole precursor's adsorption energy on the layer with one molecule missing, in eV", "methods_and_checks": ["Plane-wave PAW DFT on slabs in the DFT code. Learned potentials proposed the structures, r²SCAN+rVV10 converged them, and any other method is a single point on those. Energies have no zero-point terms. Each member has the fastest of its searched reactions, by transition-state theory at 250 °C and 10 Pa, so the sort can change along the series. A product can fall back until its by-product leaves, or until a further step uses it up, which is assumed to take a second. An H atom that splits off an arriving molecule on a metal is assumed not to return. The layer is one packing in a small periodic cell, on an ideal slab, and a missing molecule repeats in every cell. A real layer has a range of gaps, and boundaries and dirt, and can spread aside to make room. A co-reactant can also change it, as by hydrolysing a silane's remaining ligands. So these numbers don't say whether a real film grows. No barrier in a layer has been checked against a measurement. Forty cases on layers were searched again, from another seed and with twice the effort. In r²SCAN+rVV10, 76 bound states moved by 0.06 eV on average (5% of the binding), and three were lower by 0.2 to 0.9 eV. 126 reactions' tops moved by 0.15 eV (13% of their mean distance from the gas's level): 12 were lower by 0.2 to 1.3 eV, and 14 higher by 0.2 to 1.0. So the fastest rate at 250 °C moved over a hundredfold on 17 of 75 faces. Both searches share their potentials and their rules for sites, and can miss the same path. These are calculated steps on ideal slabs, and no forecast of whether or where a film grows, even where the methods agree. A rule that we built on such steps called 22 of 50 published cases of selective deposition rightly (44%), where always saying “no selectivity” gets 25."], "members": [{"member": "AcOH [acetic acid]", "r²SCAN+rVV10": -0.84, "rev-vdW-DF2": -0.63, "optB88-vdW": -0.85, "HSE06-D3(BJ)": -0.91, "ωB97M-V": -0.89}, {"member": "SiMe₂(NMe₂)₂ [bis(dimethylamino)dimethylsilane]", "r²SCAN+rVV10": -0.78, "rev-vdW-DF2": -0.61, "optB88-vdW": -0.77, "HSE06-D3(BJ)": -0.79}, {"member": "SiMe₃(NMe₂) [(dimethylamino)trimethylsilane]", "r²SCAN+rVV10": -0.55, "rev-vdW-DF2": -0.47, "optB88-vdW": -0.69, "HSE06-D3(BJ)": -0.72, "ωB97M-V": -0.57}], "agreement": {"margin": 0.1, "all methods": {"on_each_member's_sign": {"agree": 3, "disagree": 0}, "on_each_pair's_order": {"agree": 1, "disagree": 0, "too_close_to_tell": 2}}, "rev-vdW-DF2 against r²SCAN+rVV10": {"on_each_member's_sign": {"agree": 3, "disagree": 0}, "on_each_pair's_order": {"agree": 2, "disagree": 0, "too_close_to_tell": 1}, "mean_difference": 0.153, "mean_absolute_difference_as_percent_of_the_mean_size": 21.2, "mean_absolute_difference_in_changes_between_members_as_percent_of_their_mean_size": 44.8}, "optB88-vdW against r²SCAN+rVV10": {"on_each_member's_sign": {"agree": 3, "disagree": 0}, "on_each_pair's_order": {"agree": 1, "disagree": 0, "too_close_to_tell": 2}, "mean_difference": -0.0467, "mean_absolute_difference_as_percent_of_the_mean_size": 7.4, "mean_absolute_difference_in_changes_between_members_as_percent_of_their_mean_size": 51.7}, "HSE06-D3(BJ) against r²SCAN+rVV10": {"on_each_member's_sign": {"agree": 3, "disagree": 0}, "on_each_pair's_order": {"agree": 1, "disagree": 0, "too_close_to_tell": 2}, "mean_difference": -0.0833, "mean_absolute_difference_as_percent_of_the_mean_size": 11.5, "mean_absolute_difference_in_changes_between_members_as_percent_of_their_mean_size": 55.2}, "ωB97M-V against r²SCAN+rVV10": {"on_each_member's_sign": {"agree": 2, "disagree": 0}, "on_each_pair's_order": {"agree": 1, "disagree": 0}, "mean_difference": -0.035, "mean_absolute_difference_as_percent_of_the_mean_size": 5.0, "mean_absolute_difference_in_changes_between_members_as_percent_of_their_mean_size": 10.3}}}, {"quantity": "the energy of the fastest reaction's top on the layer with one molecule missing, from the reactants, in eV", "methods_and_checks": ["Plane-wave PAW DFT on slabs in the DFT code. Learned potentials proposed the structures, r²SCAN+rVV10 converged them, and any other method is a single point on those. Energies have no zero-point terms. Each member has the fastest of its searched reactions, by transition-state theory at 250 °C and 10 Pa, so the sort can change along the series. A product can fall back until its by-product leaves, or until a further step uses it up, which is assumed to take a second. An H atom that splits off an arriving molecule on a metal is assumed not to return. The layer is one packing in a small periodic cell, on an ideal slab, and a missing molecule repeats in every cell. A real layer has a range of gaps, and boundaries and dirt, and can spread aside to make room. A co-reactant can also change it, as by hydrolysing a silane's remaining ligands. So these numbers don't say whether a real film grows. No barrier in a layer has been checked against a measurement. Forty cases on layers were searched again, from another seed and with twice the effort. In r²SCAN+rVV10, 76 bound states moved by 0.06 eV on average (5% of the binding), and three were lower by 0.2 to 0.9 eV. 126 reactions' tops moved by 0.15 eV (13% of their mean distance from the gas's level): 12 were lower by 0.2 to 1.3 eV, and 14 higher by 0.2 to 1.0. So the fastest rate at 250 °C moved over a hundredfold on 17 of 75 faces. Both searches share their potentials and their rules for sites, and can miss the same path. These are calculated steps on ideal slabs, and no forecast of whether or where a film grows, even where the methods agree. A rule that we built on such steps called 22 of 50 published cases of selective deposition rightly (44%), where always saying “no selectivity” gets 25."], "members": [{"member": "AcOH [acetic acid]", "note": "O–H* + MoO₂Br₂ → O–MoO₂Br* + HBr.", "r²SCAN+rVV10": 0.06, "rev-vdW-DF2": 0.21, "optB88-vdW": -0.03, "HSE06-D3(BJ)": 0.02, "ωB97M-V": 0.13}, {"member": "SiMe₂(NMe₂)₂ [bis(dimethylamino)dimethylsilane]", "note": "O–H* + MoO₂Br₂ → O–MoO₂Br* + HBr.", "r²SCAN+rVV10": -0.08, "rev-vdW-DF2": 0.14, "optB88-vdW": -0.08, "HSE06-D3(BJ)": -0.07}, {"member": "SiMe₃(NMe₂) [(dimethylamino)trimethylsilane]", "note": "O–H* + MoO₂Br₂ → O–MoO₂Br* + HBr.", "r²SCAN+rVV10": 0.26, "rev-vdW-DF2": 0.38, "optB88-vdW": 0.17, "HSE06-D3(BJ)": 0.19, "ωB97M-V": 0.33}], "agreement": {"margin": 0.1, "all methods": {"on_each_member's_sign": {"agree": 1, "disagree": 0, "too_close_to_tell": 2}, "on_each_pair's_order": {"agree": 2, "disagree": 0, "too_close_to_tell": 1}}, "rev-vdW-DF2 against r²SCAN+rVV10": {"on_each_member's_sign": {"agree": 1, "disagree": 0, "too_close_to_tell": 2}, "on_each_pair's_order": {"agree": 2, "disagree": 0, "too_close_to_tell": 1}, "mean_difference": 0.163, "mean_absolute_difference_as_percent_of_the_mean_size": 122.5, "mean_absolute_difference_in_changes_between_members_as_percent_of_their_mean_size": 29.4}, "optB88-vdW against r²SCAN+rVV10": {"on_each_member's_sign": {"agree": 1, "disagree": 0, "too_close_to_tell": 2}, "on_each_pair's_order": {"agree": 2, "disagree": 0, "too_close_to_tell": 1}, "mean_difference": -0.06, "mean_absolute_difference_as_percent_of_the_mean_size": 45.0, "mean_absolute_difference_in_changes_between_members_as_percent_of_their_mean_size": 26.5}, "HSE06-D3(BJ) against r²SCAN+rVV10": {"on_each_member's_sign": {"agree": 1, "disagree": 0, "too_close_to_tell": 2}, "on_each_pair's_order": {"agree": 2, "disagree": 0, "too_close_to_tell": 1}, "mean_difference": -0.0333, "mean_absolute_difference_as_percent_of_the_mean_size": 30.0, "mean_absolute_difference_in_changes_between_members_as_percent_of_their_mean_size": 23.5}, "ωB97M-V against r²SCAN+rVV10": {"on_each_member's_sign": {"agree": 1, "disagree": 0, "too_close_to_tell": 1}, "on_each_pair's_order": {"agree": 1, "disagree": 0}, "mean_difference": 0.07, "mean_absolute_difference_as_percent_of_the_mean_size": 43.8, "mean_absolute_difference_in_changes_between_members_as_percent_of_their_mean_size": 0.0}}}]}